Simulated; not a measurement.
{"series": "Adsorption of the compounds MMe3 on amorphous Al₂O₃ with 7.2 OH per nm², beyond DFT", "what_changes": "the central atom M", "about": "These values are gathered from the members' own records, and the series may have further members that aren't given here. A pair of members is compared in the methods that have both. The methods disagree on it if two put it in opposite orders, each by more than any stated margin, and it's otherwise too close to tell if one is within that margin. Signs are counted likewise. A percentage is null where the mean size is within the margin. Agreement between methods doesn't show that they're right.", "quantities": [{"quantity": "adsorption energy, in eV", "methods_and_checks": ["Plane-wave PAW DFT, with one adsorbate in a periodic slab's cell. A learned potential proposed the poses, r²SCAN+rVV10 relaxed the best, and the other functionals took its lowest structure, which they relaxed again on metals and left as it was elsewhere, so another form may be lower in them. Each value is for the lowest structure found in which the adsorbate stays whole, counted from the clean slab and the free adsorbate, and is negative for binding. A member that reacted in every start, or in effect in its lowest structure, is missing. Reactions weren't searched for and no barrier was calculated, so a member with no remark on a lower product may be only metastable too. Members can also differ in their cell, as each one's coverage shows, and unlike surfaces in their slab's thickness and in how fully they're ended. The methods beyond DFT are single points on r²SCAN+rVV10's structures. The RPA takes the whole slab and PBEsol's orbitals, and rSE adds renormalised single excitations. A CCSD(T)-corrected value is RPA+rSE's on the slab, or failing that r²SCAN+rVV10's, plus CCSD(T)'s difference from it on a capped cluster."], "members": [{"member": "AlMe3", "note": "0.9 per nm²; Al bonded to the surface's O at 1.90 Å, with 1 O–H bond of the slab opened; counted from a metastable form of the clean slab; counted from the monomer, though its vapour can be largely dimers; the search also met a lower product of a reaction, at -1.95 eV in r²SCAN+rVV10; in r²SCAN+rVV10 its class is unchecked against measurements; in RPA+rSE its class is unchecked against measurements", "RPA+rSE": -1.8, "RPA": -1.61, "r²SCAN+rVV10": -1.9, "rev-vdW-DF2": -1.6, "RPBE-D3": -1.59, "HSE06-D3": -1.93, "ωB97M-V": -1.89}, {"member": "GaMe3", "note": "0.9 per nm²; Ga bonded to the surface's O at 2.06 Å, with 1 O–H bond of the slab opened; counted from a metastable form of the clean slab; in r²SCAN+rVV10 its class is unchecked against measurements; in RPA+rSE its class is unchecked against measurements", "RPA+rSE": -1.29, "RPA": -1.1, "r²SCAN+rVV10": -1.35, "rev-vdW-DF2": -1.08, "RPBE-D3": -1.06, "HSE06-D3": -1.38, "ωB97M-V": -1.34}, {"member": "InMe3", "note": "0.9 per nm²; In bonded to the surface's O at 2.29 Å, with 1 O–H bond of the slab opened; counted from a metastable form of the clean slab; the search also met a lower product of a reaction, at -1.37 eV in r²SCAN+rVV10; in r²SCAN+rVV10 its class is unchecked against measurements; in RPA+rSE its class is unchecked against measurements", "RPA+rSE": -1.25, "RPA": -1.05, "r²SCAN+rVV10": -1.33, "rev-vdW-DF2": -1.03, "RPBE-D3": -1.07, "HSE06-D3": -1.37, "ωB97M-V": -1.36}], "agreement": {"margin": 0.05, "all methods": {"on_each_member's_sign": {"agree": 3, "disagree": 0}, "on_each_pair's_order": {"agree": 2, "disagree": 0, "too_close_to_tell": 1}}, "RPA against RPA+rSE": {"on_each_member's_sign": {"agree": 3, "disagree": 0}, "on_each_pair's_order": {"agree": 2, "disagree": 0, "too_close_to_tell": 1}, "mean_difference": 0.193, "mean_absolute_difference_as_percent_of_the_mean_size": 13.4, "mean_absolute_difference_in_changes_between_members_as_percent_of_their_mean_size": 1.8}, "r²SCAN+rVV10 against RPA+rSE": {"on_each_member's_sign": {"agree": 3, "disagree": 0}, "on_each_pair's_order": {"agree": 2, "disagree": 0, "too_close_to_tell": 1}, "mean_difference": -0.08, "mean_absolute_difference_as_percent_of_the_mean_size": 5.5, "mean_absolute_difference_in_changes_between_members_as_percent_of_their_mean_size": 7.3}, "rev-vdW-DF2 against RPA+rSE": {"on_each_member's_sign": {"agree": 3, "disagree": 0}, "on_each_pair's_order": {"agree": 2, "disagree": 0, "too_close_to_tell": 1}, "mean_difference": 0.21, "mean_absolute_difference_as_percent_of_the_mean_size": 14.5, "mean_absolute_difference_in_changes_between_members_as_percent_of_their_mean_size": 3.6}, "RPBE-D3 against RPA+rSE": {"on_each_member's_sign": {"agree": 3, "disagree": 0}, "on_each_pair's_order": {"agree": 2, "disagree": 0, "too_close_to_tell": 1}, "mean_difference": 0.207, "mean_absolute_difference_as_percent_of_the_mean_size": 14.3, "mean_absolute_difference_in_changes_between_members_as_percent_of_their_mean_size": 9.1}, "HSE06-D3 against RPA+rSE": {"on_each_member's_sign": {"agree": 3, "disagree": 0}, "on_each_pair's_order": {"agree": 2, "disagree": 0, "too_close_to_tell": 1}, "mean_difference": -0.113, "mean_absolute_difference_as_percent_of_the_mean_size": 7.8, "mean_absolute_difference_in_changes_between_members_as_percent_of_their_mean_size": 7.3}, "ωB97M-V against RPA+rSE": {"on_each_member's_sign": {"agree": 3, "disagree": 0}, "on_each_pair's_order": {"agree": 2, "disagree": 0, "too_close_to_tell": 1}, "mean_difference": -0.0833, "mean_absolute_difference_as_percent_of_the_mean_size": 5.8, "mean_absolute_difference_in_changes_between_members_as_percent_of_their_mean_size": 10.9}}}]}